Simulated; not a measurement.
{"reaction": "CuCp + NH3 → CuH(NH2)Cp", "what": "Oxidative addition in the gas: the metal inserts into the N–H bond of NH3.", "abbreviations": {"Cp": "cyclopentadienyl, C5H5"}, "about": "One reaction of two uncharged molecules in the gas. The first is a precursor for atomic layer or chemical vapour deposition, a fragment of one or the product of its earlier exchanges, and the other a co-reactant, etchant, by-product or radical that it may meet. Such reactions run where doses overlap, and are only analogues of those on a surface. The reaction was listed by rule, so the same pair may react faster in another way, and its molecules may never have been made. Each is taken as a monomer, though some, such as BH3 and many of Al's, dimerise. Formulas show which atoms are joined, and no multiple bonds.", "method": {"program": "PySCF 2.15.1, in Gaussian basis sets with density fitting. Elements beyond Kr have scalar-relativistic core potentials, and lighter ones no relativity.", "search": "The learned potential OrbMol-v2 searched each molecule's shapes, conformers and spins. It sought the path from random guesses with the bonds half made, and by drawing the free molecules together, and followed each saddle down on both sides. Isomers of one complex are taken to interconvert freely.", "structures": "The lowest few forms of each molecule and the lowest path's saddles were relaxed in ωB97X-D3(BJ), in def2-TZVP with def2-SVP on C and H. So were that path's intermediates, and the reactants' complex and the deepest one where the potential binds them by over 34 kJ/mol, in one whole spin. That functional also gave the harmonic vibrations (by finite differences), the dipoles, the Mayer bond orders and the Hirshfeld charges, whose free atoms are spherical, spin-restricted Hartree–Fock ones.", "energies": "Single points on those structures in def2-TZVPD, with no counterpoise correction. ωB97M-V is the main method, and each molecule has the spin that is lowest in it. Open shells are unrestricted, and so is a singlet saddle, pair's complex or molecule with a partly filled d shell, where ωB97X-D3(BJ) finds that lower. Those states were tested for stability only in that functional, from which the others start. The d⁰ molecules of Cr, Ru and Os were tested too, unless a doubt says otherwise, but are taken as open shells only where all four functionals prefer that by 8 kJ/mol or more, since exact exchange favours it. Other singlet molecules are restricted and untested. r²SCAN has no exact exchange, and usually puts barriers too low. Spin–orbit coupling is left out, but for the levels of free O, OH and halogen atoms, which are from separate first-order PBE0 runs in our DFT code.", "CCSD(T)": "On restricted Hartree–Fock orbitals with a frozen core, in def2-TZVPP, plus MP2's change on going to def2-QZVPP. It isn't extrapolated to a complete basis. Transition metals' outer s and p shells, and the d shells of Ga to Br and In to I, are correlated in these valence bases with no counterpoise correction, which overbinds their saddles and complexes (by up to 26 kJ/mol, or 39%, in a few tests in MP2).", "thermal_terms": "Ideal gases at 1 bar, of rigid rotors with unscaled harmonic vibrations, each in one conformer. The entropy of modes under about 100 cm⁻¹ is damped by Grimme's formula. All the methods share these terms.", "rates": "Transition-state theory from the free reactants over each saddle, with Eckart's tunnelling. That is in series with their meeting, as hard spheres 5 Å across, and with the products' parting, by detailed balance with such a meeting (or for a single product, with its falling apart at kT/h). They're forward rates, in the limit of high pressure, with any complex in a steady state. An error of 10 kJ/mol changes one eightfold at 300 °C. The shared entropies' error can be tenfold too, and isn't in the spread."}, "known_errors": ["Against measurements on small molecules, ωB97M-V missed three of our five marks. Its reaction enthalpies are off by 7 kJ/mol on average (8%) in 27 cases with no transition metal, which passed, and by 20 (24%) in 14 with one, which missed. Its 16 rates of abstraction are off threefold on average, which passed. Its 12 other rates are off twentyfold, and their changes between like cases by 106%, which missed. The worst are its only two of transition metals: Ti(NMe2)4 with NH3 is ten million times too slow, for no known reason, and Fe(CO)4 with H2, which changes spin, 20,000 times too fast. Its 20 activation energies are off by 7 kJ/mol (42%), which missed. In that order CCSD(T), which lacks that Ti case, is off by 6%, 16%, elevenfold, eightfold and 21%. Four more cases have no calculated rate. Nearly all the rates are of silanes and germanes, and none is of Mo, W, Ru, Rh or Ir, nor of an exchange between centres, a silylation, an addition to an oxo or a transfer of O.", "In 47 random cases with a rate, most of them small, a separate search from other random starts gave one over ten times higher in 1 (2%), by 300,000 times, and over ten times lower in 2.", "DFT refines only the potential's lowest saddle for a stage, unless that fails. "], "caution": "Some of these results are doubtful; see the notes after them.", "molecules": {"CuCp": {"spin": "singlet", "charges_e": ["Cu +0.42"], "dipole_D": 2.8, "symmetry_number": 5}, "NH3": {"spin": "singlet", "reacting_bonds": ["N–H 1.01 Å, order 1.00"], "charges_e": ["N -0.33"], "dipole_D": 1.7, "symmetry_number": 3}, "CuH(NH2)Cp": {"spin": "triplet", "reacting_bonds": ["Cu–N 1.85 Å, order 0.83", "Cu–H 1.57 Å, order 0.83"], "charges_e": ["Cu +0.46"], "dipole_D": 2.57, "symmetry_number": 1}}, "the_parted_bond_in_the_product": "N–H 2.61 Å, order 0.00", "reaction_enthalpy_at_298_K_kJ_mol": {"ωB97M-V": 182.9, "PW6B95-D3(BJ)": 161.5, "PBE0-D3(BJ)": 144.6, "r²SCAN-D4": 70.1, "CCSD(T)": 185.6, "range": "115.5 kJ/mol, 78% of their mean size", "signs": "agree"}, "of_which_zero_point_kJ_mol": -11.2, "reaction_entropy_at_298_K_J_mol_K": -99.8, "ωB97M-V_reaction_free_energy_at_1_bar_kJ_mol": {"100 °C": 220.6, "200 °C": 231.0, "300 °C": 241.0, "400 °C": 250.8}, "paths": [{"whole_spin": "singlet", "tries": 264, "path": "None was found, which doesn't show that the reaction is slow.", "lowest_complexes_found": [{"what": "the reactants' complex", "enthalpy_over_the_free_reactants_at_298_K_kJ_mol": {"ωB97M-V": -129.8, "PW6B95-D3(BJ)": -127.9, "PBE0-D3(BJ)": -135.1, "r²SCAN-D4": -152.9, "range": "25.0 kJ/mol, 18% of their mean size", "signs": "agree"}, "entropy_at_298_K_J_mol_K": -123.5, "parting": ["N–H 1.02 Å, order 0.97"], "forming": ["Cu–N 1.98 Å, order 0.49", "Cu–H 2.53 Å, order 0.00"], "charge_on_the_first_reactants_atoms_e": -0.19}]}, {"whole_spin": "triplet", "tries": 160, "path": "The lowest found. A lower one may exist.", "stages": [{"imaginary_mode_cm-1": "1479i", "enthalpy_over_the_free_reactants_at_298_K_kJ_mol": {"ωB97M-V": 240.6, "PW6B95-D3(BJ)": 224.1, "PBE0-D3(BJ)": 205.4, "r²SCAN-D4": 157.5, "CCSD(T)": 235.2, "range": "83.1 kJ/mol, 39% of their mean size", "signs": "agree"}, "of_which_zero_point_kJ_mol": -17.4, "entropy_at_298_K_J_mol_K": -102.2, "parting": ["N–H 1.43 Å, order 0.27"], "forming": ["Cu–N 1.95 Å, order 0.49", "Cu–H 1.81 Å, order 0.69"], "charge_on_the_first_reactants_atoms_e": 0.22, "spin_on_them": 1.21, "structure_Å": "Cu 0.00 0.00 0.00; C 2.18 -0.71 -0.35; H 2.86 -0.98 0.46; C 2.05 0.60 -0.91; H 2.61 1.49 -0.61; C 1.04 0.55 -1.89; H 0.68 1.37 -2.50; C 0.54 -0.82 -1.93; H -0.24 -1.18 -2.60; C 1.28 -1.59 -1.00; H 1.16 -2.65 -0.80; N -1.89 0.41 0.23; H -1.07 0.39 1.41; H -2.29 1.33 0.12; H -2.62 -0.29 0.33"}]}], "rates": {"whole_spin": "triplet", "caution": "The singlet path has no rate, and may lie lower, so the real rate may be far higher than the one given.", "°C": [100, 200, 300, 400], "log10_rate_constant_cm3_per_molecule_and_s": {"ωB97M-V": [-44.8, -37.8, -33.2, -29.9], "PW6B95-D3(BJ)": [-42.4, -36.0, -31.7, -28.6], "PBE0-D3(BJ)": [-39.8, -33.9, -30.0, -27.1], "r²SCAN-D4": [-33.1, -28.6, -25.6, -23.4], "CCSD(T)": [-44.0, -37.2, -32.7, -29.4], "range": [11.7, 9.2, 7.6, 6.5]}, "ωB97M-V_log10_chance_per_collision": [-35.5, -28.6, -24.0, -20.7], "ωB97M-V_limited_at_300_°C_by": "a saddle", "ωB97M-V_tunnelling_factor_at_the_highest_saddle": [5.3, 2.6, 1.9, 1.6]}, "doubts": ["A single product has to lose its energy in collisions, so at a reactor's low pressure the rate can be far lower, or the product may fall apart in another way.", "The singlet path has no rate, and may lie lower, so the real rate may be far higher than the one given.", "Some of these results are doubtful; see the notes after them."], "notes_on_the_results": {"caution": ["No singlet minimum was found for CuH(NH2)Cp. In ωB97X-D3(BJ) every such start rearranged, the best to a form at least 325 kJ/mol lower, in which a new H–N bond has formed and a ligand has left the Cu. So the values below are for a high-lying triplet, and not for what the pair would really form."], "doubts": ["CCSD(T) is unsure for CuH(NH2)Cp, whose T1 diagnostic is 0.058.", "In ωB97X-D3(BJ) CuH(NH2)Cp has a singlet form at least 325 kJ/mol lower, in which a new H–N bond has formed and a ligand has left the Cu, so it may not last.", "CCSD(T) is unsure for the triplet saddle, whose T1 diagnostic is 0.047.", "The rate is the triplet path's, which the reactants in their lowest spins can reach only by a change of spin. That crossing wasn't calculated, and can make it far slower.", "At 100 °C and 1 bar a complex's free energy in ωB97M-V is 83 kJ/mol under both the free reactants' and the products'. So once collisions have cooled it the pair can be held there, and the products may come far more slowly than this rate, which counts only free reactants."]}, "run_times": ["search over shapes, conformers and spins, with the learned potential OrbMol-v2, 3 runs (4 to 15 atoms): 12 to 76 s each on 4 vCPUs (AMD EPYC).", "ωB97X-D3(BJ) relaxations and vibrations, and single points in four functionals, in PySCF, 2 runs (11 to 15 atoms): 240 to 1,353 s each on 8 vCPUs (AMD EPYC, Intel Xeon).", "ωB97X-D3(BJ) relaxations and vibrations, and single points in four functionals, in PySCF (4 atoms): 16 s on 4 vCPUs (AMD EPYC).", "search for a reaction's path, with the learned potential OrbMol-v2, 4 runs (15 atoms): 196 to 663 s each on 16 vCPUs (AMD EPYC, Intel Xeon).", "ωB97X-D3(BJ) relaxation of a complex, its vibrations, and single points in four functionals, in PySCF (15 atoms): 534 s on 8 vCPUs (AMD EPYC).", "ωB97X-D3(BJ) saddle search and vibrations, and single points in four functionals, in PySCF (15 atoms): 1,269 s on 8 vCPUs (Intel Xeon).", "CCSD(T) in a triple-zeta basis, and MP2 in that and a quadruple-zeta one, in PySCF, 2 runs (15 atoms): 14,119 to 14,906 s each on 32 vCPUs (AMD EPYC, Intel Xeon).", "CCSD(T) in a triple-zeta basis, and MP2 in that and a quadruple-zeta one, in PySCF (11 atoms): 1,173 s on 16 vCPUs (AMD EPYC).", "CCSD(T) in a triple-zeta basis, and MP2 in that and a quadruple-zeta one, in PySCF (4 atoms): 8 s on 4 vCPUs (AMD EPYC)."]}